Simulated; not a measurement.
{"formula": "AlTi2V2S8", "space_group": "Imm2", "property": "a calculation that gave no result", "of": {"calculation": "a fit to the energies of spin orders", "settings": {"transition": "Néel"}}, "method": {"name": "a fit to the energies of spin orders, for the crystal as relaxed in r²SCAN", "program": "The DFT code for the ground state"}, "notes": ["The remaining notes are on the crystal's structure and ground state.", "r²SCAN can choose the wrong magnetic order, or give one to a crystal that really has none."], "caution": "The crystal's structure or ground state is in some doubt; see the notes after the results.", "structure": {"cell": {"a": 6.974, "b": 7.026, "c": 9.964}, "sites": [["Al", "2a", 0, 0, 0], ["Ti", "4d", 0, 0.2284, 0.3862], ["V", "4c", 0.2193, 0, 0.6069], ["S", "4c", 0.2437, 0, 0.3674], ["S", "4c", 0.2578, 0, 0.8594], ["S", "4d", 0, 0.2557, 0.6175], ["S", "4d", 0, 0.271, 0.1255]], "relaxed_in": "r²SCAN", "starting_structure": "a guess, made by putting other elements into another crystal's structure, and relaxing or resizing it with learned potentials"}, "ground_state": {"method": "r²SCAN", "program": "dft", "energy_above_hull_meV_per_atom": 0, "magnetic_order": "antiferromagnetic"}, "notes_on_the_results": {"notes": ["The calculation in r²SCAN gave no ordering temperature. The couplings were to be fitted to the energies of collinear orders. 13 runs were made, in cells of up to 26 atoms, of which 9 are left out, for moments that changed their sizes or directions. The k-meshes have 36 to 72 points. That leaves too few to fix the couplings, so there are no values. Spins that turn over or change size with their order don't follow a Heisenberg model.", "The remaining notes are on the crystal's structure and ground state.", "Calculated moments can open a gap as narrow as this crystal's in one that is really a metal, as r²SCAN's do in TaSe₂, though a real gap may also be wider."]}, "run_times": {"this_calculation": ["r²SCAN single point, 9 runs (spin-polarised): from 10 s to 20 s (both of those: 26 atoms, 36 k-points) on 16 vCPUs, summing to 2.2 min.", "r²SCAN single point, 4 runs (13 atoms, 72 k-points, spin-polarised): 21 to 42 s each on 4 vCPUs (AMD EPYC), summing to 1.9 min.", "Together these used 43 vCPU-minutes."]}}